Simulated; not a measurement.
{"material": "C2/c Y₂SiO₅(10-1) on I4₁/amd HfSiO₄(100)", "family": "junctions of semiconductors and insulators", "design": {"substrate": "HfSiO4", "film": "Y2SiO5", "fit": 1}, "method": "One abrupt interface between two stoichiometric slabs in vacuum, at 0 K, with the film strained to the substrate. Indices are on the axes of each space group's standard setting. Each crystal was relaxed beforehand in r²SCAN+rVV10 in VASP. The learned potential PET-MAD ranked its faces and endings, and with D3 chose the arrangement, and but for magnetic metals and some other magnets set the film's thinning and inner displacements and each slab's far face, which DFT holds as they are. r²SCAN+rVV10 in our DFT code (PAW, 480 eV, dipole correction) relaxed up to 6 Å on each side of the interface, and the same atoms of each slab alone, for up to three pairs of endings. The values are those of the pair with the highest work of separation less the cost of its two cuts, which is the potential's less what the bare slabs gain in DFT. Band edges are those of the unstrained bulk crystals in HSE06, plus any spin–orbit shift from r²SCAN in VASP, lined up by the atoms' potentials in each slab's middle, and followed to the interface along any field there.", "check_against_measurements": {"summary": "The valence offsets were compared with published measurements on 103 pairs, whatever face was measured, and the conduction offsets on 40, many of them derived from measured gaps. They were 0.91 and 0.93 eV off (root mean square). Half of the valence offsets were within 0.38 eV, but 19 missed by over 1 eV, and the worst by 3.9 eV. Sorted afterwards, those with a face that is said to be made neutral by a partly filled plane, or with a warning of a field, did no better than predicting no change, and those with a gap of over 6 eV were about 1.2 eV off. The work and the dipole are unchecked. About a fifth of the library was added after this comparison: most of its magnets, ordered alloys and semimetals, every crystal of over 24 atoms, and those with Pr, Nd or a noble gas.", "properties": {"valence offset": {"bar": "missed, with a mean error in a change of 0.92 eV, against a bar of 0.35 and 1.76 for predicting no change", "least_change_taken_as_resolved": "0.95 eV"}, "conduction offset": {"bar": "missed, with a mean error in a change of 0.70 eV, against a bar of 0.35 and 1.42 for predicting no change", "least_change_taken_as_resolved": "0.95 eV"}}}, "known_limit": "Our DFT code often warns that a k-mesh, which is shifted off Γ, lacks the crystal's symmetry. For 107 bulk crystals with that warning, the HSE06 gaps were within 0.1 eV of VASP's. Its effect on the slabs is untested.", "warnings": ["Only those faces of Y₂SiO₅ that have small cells were tried, so it may have one of lower energy.", "Nothing tests how far the two crystals would react in time, or whether this interface could be grown. Other faces, endings or oxygen contents can give very different values."], "substrate": {"formula": "HfSiO4", "space_group": "I4_1/amd", "lattice_lengths_A": [6.557, 6.557, 5.963], "face": "(100)", "cells_in_the_ending": 1, "outer_planes_before_relaxing": "O₂, Hf₂Si₂O₄ at 1.2 Å, O₂ at 2.4 Å", "on_the_relaxed_bare_face": "each element's outermost atom lies at a depth of 0.0 Å for O, 1.1 Å for Si and 1.2 Å for Hf", "hse06_gap_eV": 7.29, "r2scan_rvv10_gap_without_spin_orbit_coupling_eV": 6.06, "spin_orbit_coupling_included": true, "bare_ionisation_energy_eV": 9.15, "bare_electron_affinity_eV": 1.86}, "film": {"formula": "Y2SiO5", "space_group": "C2/c", "lattice_lengths_A": [14.412, 6.704, 10.377], "face": "(10-1)", "cells_in_the_ending": 1, "outer_planes_before_relaxing": "O₂, Y₂O₂ at 0.4 Å, Si₂O₂ at 1.2 Å, Y₂O₂ at 1.8 Å", "on_the_relaxed_bare_face": "each element's outermost atom lies at a depth of 0.0 Å for O, 0.7 Å for Y and 1.1 Å for Si", "note": "The lattice lengths are the unstrained crystal's, and the bare levels the strained film's.", "hse06_gap_eV": 6.56, "r2scan_rvv10_gap_without_spin_orbit_coupling_eV": 5.42, "spin_orbit_coupling_included": true, "bare_ionisation_energy_eV": 7.39, "bare_electron_affinity_eV": 0.83}, "fit": "1 cell of Y₂SiO₅(10-1) on 2 of HfSiO₄(100), with [010] along [010], in 78.2 Å² and 272 atoms; the film is strained by −2.2% and −4.5% in the plane and +2.2% along its normal", "values": {"valence_offset_eV": 0.35, "conduction_offset_eV": -0.38, "work_of_separation_J_per_m2": 1.56, "shortest_distance_across_A": 2.16, "interface_dipole_eV": -1.42, "alignment": "straddling (type I), with the lower conduction edge in Y₂SiO₅ and the higher valence edge in Y₂SiO₅"}, "standard_errors": {}, "definitions": {"valence_offset_eV": "The film's valence edge less the substrate's.", "conduction_offset_eV": "The film's conduction edge less the substrate's.", "work_of_separation_J_per_m2": "The energy to part the interface into two relaxed slabs, with the film still strained.", "shortest_distance_across_A": "The shortest distance between an atom of the substrate and one of the film.", "interface_dipole_eV": "How far joining raises the film's levels against the substrate's, from where a common vacuum level puts them."}, "search": ["the learned potential PET-MAD, with D3's dispersion, relaxed 32 placings of 2 pairs of endings, and has a work of separation of 1.56 J/m² for this one", "HfSiO₄ ends, before relaxing and in one cell of its face, in O₂, Hf₂Si₂O₄ at 1.2 Å, O₂ at 2.4 Å", "Y₂SiO₅ ends, before relaxing and in one cell of its face, in O₂, Y₂O₂ at 0.4 Å, Si₂O₂ at 1.2 Å, Y₂O₂ at 1.8 Å"], "other_endings": ["in the same DFT with Y₂SiO₅ ending in O₄, Y₂ at 0.4 Å, Si₂O₂ at 1.0 Å, Y₂O₂ at 1.7 Å, which ranks 0.44 J/m² behind: valence offset +0.47 eV, conduction offset −0.26 eV, dipole −0.30 eV and work of separation 0.94 J/m², with a bare ionisation energy of 8.39 eV for Y₂SiO₅ and O–Hf nearest across (its joined cell's furthest atom, of O, moved 0.99 Å)"], "bonding": "shortest distance across 2.16 Å (O–Hf, the film's atom first); contacts within 1.17 times their covalent radii and 0.7 Å of both atoms' shortest: O–Hf 5.1 per nm² at 2.16–2.17 Å, Y–O 7.7 per nm² at 2.27–2.91 Å", "structure": {"cell_A": [[0.0, 6.557, 0.0], [-11.925, 0.0, 0.0], [0.0, 0.0, 53.76]], "symbols": "O O Hf Hf Si Si O O O O O O O O Hf Hf Si Si O O O O O O O O Hf Hf Si Si O O O O O O O O Hf Hf Si Si O O O O O O O O Hf Hf Si Si O O O O O O O O Hf Hf Si Si O O O O O O O O Hf Hf Si Si O O O O O O O O Hf Hf Si Si O O O O O O O O Hf Hf Si Si O O O O O O O O Hf Hf Si Si O O O O O O O O Hf Hf Si Si O O O O O O O O Hf Hf Si Si O O O O O O O O O O Y Y Si Si O O Y Y O O O O O O O O Y Y O O Si Si Y Y O O O O O O O O Y Y Si Si O O Y Y O O O O O O O O Y Y O O Si Si Y Y O O O O O O O O Y Y Si Si O O Y Y O O O O O O O O Y Y O O Si Si Y Y O O O O O O O O Y Y Si Si O O Y Y O O O O O O O O Y Y O O Si Si Y Y O O O O", "substrate_atoms": 144, "positions_from_the_learned_potential_A": [[-1.24, 3.28, 6.83], [-0.25, 0.0, 6.83], [-4.54, 6.56, 8.06], [-2.91, 3.28, 8.06], [-6.0, 3.28, 7.89], [-1.46, 6.55, 7.89], [-4.85, 2.09, 7.88], [-2.6, 1.18, 7.88], [-4.85, 4.46, 7.88], [-2.6, 5.37, 7.88], [-0.48, 6.56, 9.23], [-1.02, 3.28, 9.23], [-4.08, 6.56, 10.08], [-3.38, 3.28, 10.08], [-1.47, 3.28, 11.29], [-5.98, 6.56, 11.29], [-2.99, 6.56, 11.29], [-4.46, 3.28, 11.29], [-1.92, 5.34, 11.3], [-5.53, 4.49, 11.3], [-1.92, 1.21, 11.3], [-5.54, 2.06, 11.3], [-3.4, 3.28, 12.51], [-4.06, 6.56, 12.51], [-1.08, 3.28, 13.36], [-0.41, 6.56, 13.36], [-4.47, 6.56, 14.57], [-2.98, 3.28, 14.57], [-5.96, 3.28, 14.57], [-1.49, 6.56, 14.57], [-4.89, 2.07, 14.57], [-2.57, 1.21, 14.57], [-4.89, 4.49, 14.57], [-2.57, 5.34, 14.57], [-0.41, 0.0, 15.79], [-1.08, 3.28, 15.79], [-4.06, 6.56, 16.64], [-3.4, 3.28, 16.64], [-1.49, 3.28, 17.85], [-5.96, 6.56, 17.85], [-2.98, 6.56, 17.85], [-4.47, 3.28, 17.85], [-1.9, 5.34, 17.85], [-5.55, 4.49, 17.85], [-1.9, 1.21, 17.85], [-5.55, 2.07, 17.85], [-3.4, 3.28, 19.07], [-4.06, 6.56, 19.07], [-1.08, 3.28, 19.92], [-0.41, 6.56, 19.92], [-4.46, 6.56, 21.13], [-2.99, 3.29, 21.14], [-5.96, 3.28, 21.13], [-1.48, 0.01, 21.14], [-4.9, 2.06, 21.14], [-2.57, 1.22, 21.14], [-4.89, 4.49, 21.12], [-2.55, 5.35, 21.14], [-0.4, 0.06, 22.35], [-1.08, 3.27, 22.34], [-4.04, 0.02, 23.21], [-3.43, 3.34, 23.21], [-1.53, 3.4, 24.37], [-5.92, 6.52, 24.4], [-2.96, 0.07, 24.42], [-4.44, 3.22, 24.51], [-1.89, 5.43, 24.3], [-5.54, 4.43, 24.59], [-1.85, 1.27, 24.5], [-5.53, 2.01, 24.36], [-3.3, 3.1, 25.64], [-3.98, 0.04, 25.66], [-7.2, 3.28, 6.83], [-6.21, 0.0, 6.83], [-10.51, 6.56, 8.06], [-8.87, 3.28, 8.06], [-0.04, 3.28, 7.89], [-7.42, 6.55, 7.89], [-10.82, 2.09, 7.88], [-8.56, 1.18, 7.88], [-10.82, 4.46, 7.88], [-8.56, 5.37, 7.88], [-6.44, 6.56, 9.23], [-6.98, 3.28, 9.23], [-10.04, 6.56, 10.08], [-9.34, 3.28, 10.08], [-7.43, 3.28, 11.29], [-0.02, 6.56, 11.29], [-8.95, 6.56, 11.29], [-10.43, 3.28, 11.29], [-7.88, 5.34, 11.3], [-11.5, 4.49, 11.3], [-7.88, 1.21, 11.3], [-11.5, 2.06, 11.3], [-9.36, 3.28, 12.51], [-10.02, 6.56, 12.51], [-7.04, 3.28, 13.36], [-6.38, 6.56, 13.36], [-10.43, 6.56, 14.57], [-8.94, 3.28, 14.57], [-11.92, 3.28, 14.57], [-7.45, 6.56, 14.57], [-10.85, 2.07, 14.57], [-8.53, 1.21, 14.57], [-10.85, 4.49, 14.57], [-8.53, 5.34, 14.57], [-6.38, 0.0, 15.79], [-7.04, 3.28, 15.79], [-10.02, 6.56, 16.64], [-9.36, 3.28, 16.64], [-7.45, 3.28, 17.85], [-11.92, 6.56, 17.85], [-8.94, 6.56, 17.85], [-10.43, 3.28, 17.85], [-7.87, 5.34, 17.85], [-11.51, 4.49, 17.85], [-7.87, 1.21, 17.85], [-11.51, 2.07, 17.85], [-9.36, 3.28, 19.07], [-10.02, 6.56, 19.07], [-7.04, 3.28, 19.92], [-6.38, 6.56, 19.92], [-10.43, 0.0, 21.13], [-8.95, 3.27, 21.14], [-0.0, 3.28, 21.13], [-7.44, 6.54, 21.14], [-10.85, 2.07, 21.12], [-8.51, 1.2, 21.15], [-10.86, 4.5, 21.14], [-8.53, 5.34, 21.14], [-6.36, 6.5, 22.35], [-7.04, 3.29, 22.34], [-10.01, 6.53, 23.21], [-9.39, 3.22, 23.21], [-7.49, 3.16, 24.37], [-11.88, 0.04, 24.4], [-8.93, 6.49, 24.42], [-10.4, 3.34, 24.52], [-7.82, 5.29, 24.49], [-11.49, 4.54, 24.36], [-7.85, 1.13, 24.29], [-11.51, 2.12, 24.59], [-9.26, 3.46, 25.64], [-9.94, 6.51, 25.67], [-4.44, 4.45, 46.93], [-10.41, 2.1, 46.93], [-11.42, 6.13, 46.39], [-5.45, 0.42, 46.39], [-5.32, 2.6, 46.2], [-11.29, 3.94, 46.2], [-10.82, 1.0, 45.84], [-4.86, 5.55, 45.84], [-1.31, 4.17, 45.5], [-7.27, 2.38, 45.5], [-7.49, 0.23, 45.04], [-1.53, 6.32, 45.04], [-0.19, 1.62, 45.01], [-6.15, 4.94, 45.01], [-9.65, 0.68, 44.75], [-3.69, 5.87, 44.75], [-4.89, 2.6, 44.06], [-10.86, 3.94, 44.06], [-2.51, 1.45, 43.61], [-8.48, 5.1, 43.62], [-7.01, 3.35, 43.55], [-1.04, 3.2, 43.54], [-1.33, 5.5, 43.08], [-7.3, 1.05, 43.08], [-3.79, 2.2, 42.96], [-9.76, 4.34, 42.97], [-9.44, 0.78, 42.45], [-3.48, 5.78, 42.45], [-3.19, 3.54, 42.27], [-9.16, 3.01, 42.27], [-10.28, 5.32, 41.79], [-4.32, 1.24, 41.78], [-11.51, 1.29, 41.75], [-5.56, 5.27, 41.75], [-6.64, 2.99, 41.22], [-0.67, 3.57, 41.22], [-0.42, 5.8, 41.1], [-6.39, 0.74, 41.11], [-6.01, 4.32, 40.52], [-0.05, 2.24, 40.52], [-8.49, 0.99, 40.39], [-2.53, 5.56, 40.39], [-2.77, 3.32, 39.93], [-8.74, 3.23, 39.93], [-7.3, 5.0, 39.81], [-1.33, 1.53, 39.82], [-4.87, 3.99, 39.45], [-10.84, 2.59, 39.45], [-0.11, 5.85, 38.86], [-6.06, 0.69, 38.86], [-9.61, 4.83, 38.49], [-3.65, 1.74, 38.49], [-2.21, 6.51, 38.38], [-8.17, 0.05, 38.38], [-8.41, 2.29, 37.92], [-2.45, 4.26, 37.92], [-10.89, 5.52, 37.79], [-4.93, 1.03, 37.79], [-4.56, 4.02, 37.2], [-10.51, 2.54, 37.2], [-10.26, 0.29, 37.1], [-4.31, 6.26, 37.1], [-5.38, 2.01, 36.58], [-11.35, 4.55, 36.58], [-6.63, 4.55, 36.55], [-0.66, 2.01, 36.55], [-1.75, 6.27, 36.04], [-7.7, 0.29, 36.04], [-7.45, 2.53, 35.93], [-1.5, 4.02, 35.93], [-1.12, 1.04, 35.34], [-7.08, 5.52, 35.34], [-3.6, 4.26, 35.21], [-9.56, 2.29, 35.21], [-9.8, 0.04, 34.75], [-3.84, 6.51, 34.76], [-2.4, 1.73, 34.63], [-8.36, 4.81, 34.64], [-11.9, 0.71, 34.27], [-5.95, 5.87, 34.27], [-7.14, 2.57, 33.68], [-1.17, 3.96, 33.68], [-4.72, 1.55, 33.31], [-10.68, 5.02, 33.31], [-9.24, 3.23, 33.2], [-3.28, 3.32, 33.2], [-3.52, 5.57, 32.74], [-9.48, 0.98, 32.74], [-6.0, 2.24, 32.61], [-0.03, 4.31, 32.61], [-11.57, 0.74, 32.01], [-5.61, 5.81, 32.0], [-5.45, 3.6, 31.92], [-11.4, 2.96, 31.92], [-0.51, 5.28, 31.42], [-6.46, 1.28, 31.4], [-1.79, 1.16, 31.26], [-7.75, 5.4, 31.26], [-8.98, 3.11, 30.92], [-3.02, 3.44, 30.91], [-2.54, 5.68, 30.65], [-8.5, 0.88, 30.66], [-8.19, 4.31, 30.18], [-2.23, 2.25, 30.18], [-10.58, 0.96, 30.04], [-4.61, 5.59, 30.04], [-4.95, 3.31, 29.45], [-10.91, 3.24, 29.46], [-9.14, 4.94, 29.01], [-3.18, 1.61, 29.01], [-7.07, 3.61, 29.3], [-1.11, 2.94, 29.3], [-2.31, 5.61, 28.27], [-8.27, 0.94, 28.27], [-11.69, 5.07, 28.4], [-5.72, 1.49, 28.4], [-4.42, 6.35, 27.87], [-10.38, 0.21, 27.87], [-11.27, 2.1, 27.66], [-5.31, 4.46, 27.66], [-1.01, 5.19, 27.4], [-6.97, 1.37, 27.4], [-7.4, 4.62, 27.29], [-1.44, 1.94, 27.29], [-0.6, 6.5, 26.48], [-6.57, 0.05, 26.48], [-7.09, 2.66, 26.44], [-1.12, 3.9, 26.44]], "relaxed_positions_A": [[-1.24, 3.28, 6.83], [-0.25, 0.0, 6.83], [-4.54, 6.56, 8.06], [-2.91, 3.28, 8.06], [-6.0, 3.28, 7.89], [-1.46, 6.55, 7.89], [-4.85, 2.09, 7.88], [-2.6, 1.18, 7.88], [-4.85, 4.46, 7.88], [-2.6, 5.37, 7.88], [-0.48, 6.56, 9.23], [-1.02, 3.28, 9.23], [-4.08, 6.56, 10.08], [-3.38, 3.28, 10.08], [-1.47, 3.28, 11.29], [-5.98, 6.56, 11.29], [-2.99, 6.56, 11.29], [-4.46, 3.28, 11.29], [-1.92, 5.34, 11.3], [-5.53, 4.49, 11.3], [-1.92, 1.21, 11.3], [-5.54, 2.06, 11.3], [-3.4, 3.28, 12.51], [-4.06, 6.56, 12.51], [-1.08, 3.28, 13.36], [-0.41, 6.56, 13.36], [-4.47, 6.56, 14.57], [-2.98, 3.28, 14.57], [-5.96, 3.28, 14.57], [-1.49, 6.56, 14.57], [-4.89, 2.07, 14.57], [-2.57, 1.21, 14.57], [-4.89, 4.49, 14.57], [-2.57, 5.34, 14.57], [-0.41, 0.0, 15.79], [-1.08, 3.28, 15.79], [-4.06, 6.56, 16.64], [-3.4, 3.28, 16.64], [-1.49, 3.28, 17.85], [-5.96, 6.56, 17.85], [-2.98, 6.56, 17.85], [-4.47, 3.28, 17.85], [-1.9, 5.34, 17.85], [-5.55, 4.49, 17.85], [-1.9, 1.21, 17.85], [-5.55, 2.07, 17.85], [-3.4, 3.28, 19.07], [-4.06, 6.56, 19.07], [-1.08, 3.28, 19.92], [-0.41, 6.56, 19.92], [-4.46, 6.55, 21.13], [-2.99, 3.28, 21.15], [-5.96, 3.28, 21.13], [-1.48, 0.01, 21.14], [-4.89, 2.06, 21.14], [-2.57, 1.22, 21.14], [-4.88, 4.49, 21.12], [-2.55, 5.35, 21.14], [-0.4, 0.06, 22.34], [-1.08, 3.27, 22.34], [-4.04, 0.03, 23.2], [-3.43, 3.34, 23.22], [-1.52, 3.4, 24.37], [-5.91, 6.52, 24.4], [-2.96, 0.07, 24.41], [-4.44, 3.22, 24.52], [-1.89, 5.43, 24.29], [-5.54, 4.43, 24.59], [-1.85, 1.27, 24.48], [-5.53, 2.01, 24.36], [-3.3, 3.08, 25.65], [-3.97, 0.05, 25.66], [-7.2, 3.28, 6.83], [-6.21, 0.0, 6.83], [-10.51, 6.56, 8.06], [-8.87, 3.28, 8.06], [-0.04, 3.28, 7.89], [-7.42, 6.55, 7.89], [-10.82, 2.09, 7.88], [-8.56, 1.18, 7.88], [-10.82, 4.46, 7.88], [-8.56, 5.37, 7.88], [-6.44, 6.56, 9.23], [-6.98, 3.28, 9.23], [-10.04, 6.56, 10.08], [-9.34, 3.28, 10.08], [-7.43, 3.28, 11.29], [-0.02, 6.56, 11.29], [-8.95, 6.56, 11.29], [-10.43, 3.28, 11.29], [-7.88, 5.34, 11.3], [-11.5, 4.49, 11.3], [-7.88, 1.21, 11.3], [-11.5, 2.06, 11.3], [-9.36, 3.28, 12.51], [-10.02, 6.56, 12.51], [-7.04, 3.28, 13.36], [-6.38, 6.56, 13.36], [-10.43, 6.56, 14.57], [-8.94, 3.28, 14.57], [-11.92, 3.28, 14.57], [-7.45, 6.56, 14.57], [-10.85, 2.07, 14.57], [-8.53, 1.21, 14.57], [-10.85, 4.49, 14.57], [-8.53, 5.34, 14.57], [-6.38, 0.0, 15.79], [-7.04, 3.28, 15.79], [-10.02, 6.56, 16.64], [-9.36, 3.28, 16.64], [-7.45, 3.28, 17.85], [-11.92, 6.56, 17.85], [-8.94, 6.56, 17.85], [-10.43, 3.28, 17.85], [-7.87, 5.34, 17.85], [-11.51, 4.49, 17.85], [-7.87, 1.21, 17.85], [-11.51, 2.07, 17.85], [-9.36, 3.28, 19.07], [-10.02, 6.56, 19.07], [-7.04, 3.28, 19.92], [-6.38, 6.56, 19.92], [-10.43, 0.0, 21.13], [-8.95, 3.27, 21.15], [-0.0, 3.28, 21.13], [-7.44, 6.54, 21.14], [-10.85, 2.07, 21.12], [-8.51, 1.21, 21.14], [-10.86, 4.5, 21.14], [-8.53, 5.34, 21.14], [-6.36, 6.5, 22.34], [-7.04, 3.29, 22.34], [-10.0, 6.53, 23.2], [-9.39, 3.22, 23.22], [-7.49, 3.15, 24.37], [-11.88, 0.04, 24.4], [-8.92, 6.48, 24.41], [-10.4, 3.34, 24.52], [-7.81, 5.28, 24.48], [-11.49, 4.54, 24.36], [-7.85, 1.13, 24.29], [-11.5, 2.12, 24.6], [-9.26, 3.48, 25.65], [-9.94, 6.51, 25.66], [-4.45, 4.45, 46.92], [-10.41, 2.1, 46.92], [-11.42, 6.13, 46.39], [-5.46, 0.42, 46.39], [-5.33, 2.6, 46.19], [-11.3, 3.95, 46.2], [-10.83, 1.0, 45.83], [-4.86, 5.55, 45.83], [-1.31, 4.17, 45.49], [-7.27, 2.38, 45.49], [-7.5, 0.23, 45.04], [-1.54, 6.32, 45.03], [-0.19, 1.62, 45.0], [-6.15, 4.94, 45.0], [-9.66, 0.68, 44.74], [-3.7, 5.87, 44.74], [-4.9, 2.6, 44.05], [-10.86, 3.94, 44.06], [-2.52, 1.45, 43.6], [-8.48, 5.1, 43.62], [-7.01, 3.35, 43.54], [-1.05, 3.2, 43.54], [-1.34, 5.5, 43.07], [-7.3, 1.05, 43.07], [-3.8, 2.21, 42.96], [-9.76, 4.35, 42.97], [-9.45, 0.78, 42.45], [-3.48, 5.78, 42.44], [-3.19, 3.54, 42.27], [-9.16, 3.01, 42.27], [-10.29, 5.32, 41.78], [-4.33, 1.24, 41.77], [-11.52, 1.29, 41.74], [-5.56, 5.27, 41.75], [-6.64, 2.99, 41.21], [-0.67, 3.57, 41.21], [-0.42, 5.8, 41.1], [-6.4, 0.74, 41.1], [-6.02, 4.32, 40.51], [-0.06, 2.24, 40.51], [-8.5, 0.99, 40.38], [-2.53, 5.56, 40.38], [-2.78, 3.32, 39.93], [-8.74, 3.23, 39.93], [-7.3, 5.0, 39.81], [-1.34, 1.53, 39.81], [-4.88, 3.99, 39.45], [-10.85, 2.59, 39.44], [-0.11, 5.85, 38.85], [-6.07, 0.69, 38.85], [-9.61, 4.83, 38.49], [-3.65, 1.74, 38.49], [-2.21, 6.51, 38.37], [-8.17, 0.05, 38.37], [-8.42, 2.29, 37.91], [-2.46, 4.26, 37.91], [-10.9, 5.52, 37.78], [-4.93, 1.04, 37.79], [-4.56, 4.02, 37.2], [-10.52, 2.54, 37.19], [-10.27, 0.29, 37.09], [-4.32, 6.26, 37.09], [-5.38, 2.01, 36.57], [-11.36, 4.55, 36.57], [-6.63, 4.55, 36.54], [-0.66, 2.01, 36.54], [-1.75, 6.27, 36.03], [-7.7, 0.29, 36.03], [-7.46, 2.53, 35.92], [-1.5, 4.02, 35.92], [-1.12, 1.04, 35.33], [-7.09, 5.52, 35.33], [-3.6, 4.27, 35.2], [-9.56, 2.29, 35.2], [-9.81, 0.04, 34.75], [-3.85, 6.51, 34.75], [-2.41, 1.73, 34.63], [-8.37, 4.81, 34.63], [-11.91, 0.71, 34.27], [-5.95, 5.87, 34.26], [-7.14, 2.57, 33.67], [-1.18, 3.96, 33.67], [-4.72, 1.55, 33.31], [-10.68, 5.02, 33.31], [-9.24, 3.23, 33.19], [-3.28, 3.32, 33.19], [-3.52, 5.57, 32.73], [-9.49, 0.99, 32.74], [-6.0, 2.24, 32.6], [-0.04, 4.31, 32.61], [-11.58, 0.74, 32.01], [-5.61, 5.81, 32.0], [-5.45, 3.6, 31.91], [-11.4, 2.96, 31.91], [-0.51, 5.28, 31.41], [-6.47, 1.27, 31.4], [-1.79, 1.17, 31.26], [-7.76, 5.39, 31.26], [-8.99, 3.1, 30.9], [-3.04, 3.45, 30.9], [-2.55, 5.69, 30.66], [-8.51, 0.87, 30.66], [-8.2, 4.3, 30.17], [-2.24, 2.26, 30.17], [-10.59, 0.96, 30.04], [-4.62, 5.6, 30.04], [-4.97, 3.31, 29.46], [-10.93, 3.24, 29.46], [-9.15, 4.95, 29.01], [-3.18, 1.61, 29.01], [-7.09, 3.6, 29.28], [-1.12, 2.95, 29.29], [-2.3, 5.62, 28.27], [-8.27, 0.94, 28.27], [-11.68, 5.06, 28.38], [-5.71, 1.49, 28.38], [-4.41, 6.34, 27.87], [-10.38, 0.21, 27.87], [-11.29, 2.09, 27.67], [-5.33, 4.46, 27.67], [-1.01, 5.18, 27.39], [-6.97, 1.37, 27.39], [-7.42, 4.63, 27.29], [-1.46, 1.93, 27.29], [-0.61, 6.5, 26.47], [-6.58, 0.06, 26.47], [-7.08, 2.67, 26.44], [-1.12, 3.89, 26.44]], "largest_force_eV_per_A": 0.056}, "notes_on_the_results": {"warnings": ["In the slab of Y₂SiO₅, the elements' potentials have shifted from the bulk's by amounts that differ by 0.28 eV, and their mean places its edges."]}, "run_times": ["structure search with the learned potential PET-MAD and D3 (272 atoms): 1,371 s on 16 vCPUs (AMD EPYC).", "r²SCAN+rVV10 potentials and edges of a bulk crystal in our DFT code, 2 runs (12 to 32 atoms): 7 to 22 s each on 16 vCPUs (AMD EPYC, Intel Xeon).", "HSE06 band edges of a bulk crystal in our DFT code (12 atoms): 29 s on 16 vCPUs (Intel Xeon).", "HSE06 band edges of a bulk crystal in our DFT code (32 atoms): 7 s on 60 vCPUs (AMD EPYC).", "r²SCAN+rVV10 relaxation of a slab in our DFT code, 5 runs (128 to 272 atoms): 113 to 1,731 s each on 16 vCPUs (AMD EPYC).", "r²SCAN+rVV10 single point of a slab in our DFT code, 5 runs (128 to 272 atoms): 60 to 422 s each on 16 vCPUs (AMD EPYC, Intel Xeon)."]}